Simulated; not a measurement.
{"material": "Cmm2 V₂MoO₈(010) on P6₃mc CuI(10-10)", "family": "junctions of semiconductors and insulators", "design": {"substrate": "CuI P6_3mc", "film": "V2MoO8", "fit": 1}, "method": "One abrupt interface between two stoichiometric slabs in vacuum, at 0 K, with the film strained to the substrate. Indices are on the axes of each space group's standard setting. Each crystal was relaxed beforehand in r²SCAN+rVV10 in VASP. The learned potential PET-MAD ranked its faces and endings, and with D3 chose the arrangement, and but for magnetic metals and some other magnets set the film's thinning and inner displacements and each slab's far face, which DFT holds as they are. r²SCAN+rVV10 in our DFT code (PAW, 480 eV, dipole correction) relaxed up to 6 Å on each side of the interface, and the same atoms of each slab alone, for up to three pairs of endings. The values are those of the pair with the highest work of separation less the cost of its two cuts, which is the potential's less what the bare slabs gain in DFT. Band edges are those of the unstrained bulk crystals in HSE06, plus any spin–orbit shift from r²SCAN in VASP, lined up by the atoms' potentials in each slab's middle, and followed to the interface along any field there.", "check_against_measurements": {"summary": "The valence offsets were compared with published measurements on 103 pairs, whatever face was measured, and the conduction offsets on 40, many of them derived from measured gaps. They were 0.91 and 0.93 eV off (root mean square). Half of the valence offsets were within 0.38 eV, but 19 missed by over 1 eV, and the worst by 3.9 eV. Sorted afterwards, those with a face that is said to be made neutral by a partly filled plane, or with a warning of a field, did no better than predicting no change, and those with a gap of over 6 eV were about 1.2 eV off. The work and the dipole are unchecked. About a fifth of the library was added after this comparison: most of its magnets, ordered alloys and semimetals, every crystal of over 24 atoms, and those with Pr, Nd or a noble gas.", "properties": {"valence offset": {"bar": "missed, with a mean error in a change of 0.92 eV, against a bar of 0.35 and 1.76 for predicting no change", "least_change_taken_as_resolved": "0.95 eV"}, "conduction offset": {"bar": "missed, with a mean error in a change of 0.70 eV, against a bar of 0.35 and 1.42 for predicting no change", "least_change_taken_as_resolved": "0.95 eV"}}}, "known_limit": "Our DFT code often warns that a k-mesh, which is shifted off Γ, lacks the crystal's symmetry. For 107 bulk crystals with that warning, the HSE06 gaps were within 0.1 eV of VASP's. Its effect on the slabs is untested.", "warnings": ["Nothing tests how far the two crystals would react in time, or whether this interface could be grown. Other faces, endings or oxygen contents can give very different values."], "caution": "Some of these results are doubtful; see the notes after them.", "substrate": {"formula": "CuI", "space_group": "P6_3mc", "lattice_lengths_A": [4.216, 4.216, 6.964], "face": "(10-10)", "cells_in_the_ending": 1, "outer_planes_before_relaxing": "CuI, CuI at 1.2 Å", "on_the_relaxed_bare_face": "each element's outermost atom lies at a depth of 0.0 Å for I and 1.3 Å for Cu", "hse06_gap_eV": 2.59, "r2scan_rvv10_gap_without_spin_orbit_coupling_eV": 1.72, "spin_orbit_coupling_included": true, "bare_ionisation_energy_eV": 5.51, "bare_electron_affinity_eV": 2.91}, "film": {"formula": "V2MoO8", "space_group": "Cmm2", "lattice_lengths_A": [3.654, 19.198, 3.999], "face": "(010)", "cells_in_the_ending": 1, "outer_planes_before_relaxing": "O, VO at 0.4 Å, O at 2.1 Å", "on_the_relaxed_bare_face": "each element's outermost atom lies at a depth of 0.0 Å for O, 1.0 Å for V and 4.6 Å for Mo", "note": "The lattice lengths are the unstrained crystal's, and the bare levels the strained film's.", "hse06_gap_eV": 1.95, "r2scan_rvv10_gap_without_spin_orbit_coupling_eV": 1.01, "spin_orbit_coupling_included": true, "bare_ionisation_energy_eV": 8.9, "bare_electron_affinity_eV": 6.95}, "fit": "4 cells of V₂MoO₈(010) on 2 of CuI(10-10), with [001] along [1-21-3], in 58.7 Å² and 172 atoms; the film is strained by +2.8% and −2.3% in the plane and −0.2% along its normal", "values": {"valence_offset_eV": -1.29, "conduction_offset_eV": -1.94, "work_of_separation_J_per_m2": 0.63, "shortest_distance_across_A": 1.9, "interface_dipole_eV": 2.1, "alignment": "staggered (type II), with the lower conduction edge in V₂MoO₈ and the higher valence edge in CuI"}, "standard_errors": {"valence_offset_eV": 0.2, "conduction_offset_eV": 0.2, "interface_dipole_eV": 0.2}, "definitions": {"valence_offset_eV": "The film's valence edge less the substrate's.", "conduction_offset_eV": "The film's conduction edge less the substrate's.", "work_of_separation_J_per_m2": "The energy to part the interface into two relaxed slabs, with the film still strained.", "shortest_distance_across_A": "The shortest distance between an atom of the substrate and one of the film.", "interface_dipole_eV": "How far joining raises the film's levels against the substrate's, from where a common vacuum level puts them.", "standard_errors": "Rough allowances for tied endings, a field in a slab, charge in r²SCAN's bands or a semimetal's gap on the k-mesh. They aren't statistical, and leave out the method's own error."}, "search": ["the learned potential PET-MAD, with D3's dispersion, relaxed 32 placings, and has a work of separation of 0.67 J/m² for this one", "CuI ends, before relaxing and in one cell of its face, in CuI, CuI at 1.2 Å", "V₂MoO₈ ends, before relaxing and in one cell of its face, in O, VO at 0.4 Å, O at 2.1 Å"], "other_endings": [], "bonding": "shortest distance across 1.90 Å (O–Cu, the film's atom first); contacts within 1.17 times their covalent radii and 0.7 Å of both atoms' shortest: O–Cu 5.1 per nm² at 1.90–1.96 Å", "structure": {"cell_A": [[4.216, 6.964, 0.0], [-4.216, 6.964, 0.0], [0.0, 0.0, 60.48]], "symbols": "Cu I Cu I Cu I Cu I Cu I Cu I Cu I Cu I Cu I Cu I Cu I Cu I Cu I Cu I Cu I Cu I Cu I Cu I Cu I Cu I O V O O Mo O O O O V O O V O O Mo O O O O V O O V O O Mo O O O O V O O V O O Mo O O O O V O O V O O Mo O O O O V O O V O O Mo O O O O V O O V O O Mo O O O O V O O V O O Mo O O O O V O O V O O Mo O O O O V O O V O O Mo O O O O V O O V O O Mo O O O O V O O V O O Mo O O O O V O", "substrate_atoms": 40, "positions_from_the_learned_potential_A": [[3.69, 6.65, 8.7], [-0.15, 4.54, 7.38], [1.96, 3.82, 8.65], [-2.57, 8.11, 8.64], [-2.03, 7.03, 10.92], [2.1, 4.44, 11.17], [0.0, 3.48, 12.33], [0.0, 0.9, 12.33], [-0.0, 6.97, 14.76], [-0.0, 11.35, 14.76], [2.11, 3.48, 15.98], [-2.11, 7.86, 15.98], [-2.11, 6.97, 18.41], [2.11, 4.38, 18.41], [-0.01, 3.57, 19.77], [-0.0, 0.96, 19.51], [0.03, 6.94, 22.03], [0.08, 11.41, 22.13], [-1.2, 10.18, 24.01], [-2.11, 7.91, 22.98], [-0.53, 6.65, 8.7], [-0.15, 11.5, 7.38], [-2.25, 3.82, 8.65], [1.64, 8.11, 8.64], [2.18, 7.03, 10.92], [-2.11, 4.44, 11.17], [0.0, 10.45, 12.33], [0.0, 7.86, 12.33], [-0.0, 0.0, 14.76], [-0.0, 4.38, 14.76], [-2.11, 3.48, 15.98], [2.11, 7.86, 15.98], [2.11, 6.97, 18.41], [-2.11, 4.38, 18.41], [0.0, 10.48, 19.73], [0.0, 7.89, 19.55], [-0.02, 0.04, 21.93], [0.09, 4.41, 22.15], [-1.96, 3.57, 23.56], [2.15, 7.98, 23.01], [-1.48, 9.57, 53.1], [1.21, 3.83, 52.68], [-1.08, 6.9, 52.88], [0.1, 8.85, 50.95], [0.35, 9.07, 49.07], [-0.92, 7.05, 49.07], [-1.51, 9.57, 49.07], [1.15, 3.63, 47.2], [-0.96, 7.05, 45.5], [0.28, 9.22, 45.49], [-1.45, 9.76, 45.07], [0.13, 8.89, 43.5], [-1.3, 10.09, 43.08], [-2.54, 7.92, 43.06], [-1.49, 9.72, 41.36], [-1.28, 10.0, 39.49], [-2.51, 7.95, 39.49], [0.06, 8.75, 39.49], [-1.49, 9.72, 37.62], [-2.54, 7.92, 35.92], [-1.3, 10.09, 35.9], [0.13, 8.89, 35.49], [-1.45, 9.76, 33.92], [1.34, 4.0, 33.5], [-0.96, 7.04, 33.48], [0.09, 8.85, 31.78], [0.29, 9.02, 29.91], [-1.07, 7.1, 29.83], [-1.51, 9.62, 29.77], [1.04, 3.76, 27.99], [-0.93, 6.56, 25.81], [-0.1, 8.09, 26.4], [-1.99, 8.57, 26.81], [-3.58, 6.08, 53.1], [3.32, 7.32, 52.68], [1.03, 10.39, 52.88], [-2.01, 5.37, 50.95], [-1.76, 5.59, 49.07], [1.19, 10.53, 49.07], [-3.61, 6.09, 49.07], [3.25, 7.11, 47.2], [1.15, 10.53, 45.5], [-1.82, 5.74, 45.49], [-3.56, 6.28, 45.07], [-1.98, 5.41, 43.5], [-3.4, 6.61, 43.08], [-0.43, 11.4, 43.06], [-3.6, 6.24, 41.36], [-3.39, 6.52, 39.49], [-0.4, 11.43, 39.49], [-2.05, 5.27, 39.49], [-3.6, 6.24, 37.62], [-0.43, 11.4, 35.92], [-3.41, 6.61, 35.9], [-1.98, 5.41, 35.49], [-3.56, 6.28, 33.92], [3.45, 7.48, 33.5], [1.15, 10.53, 33.48], [-2.02, 5.37, 31.78], [-1.87, 5.6, 29.91], [1.18, 10.44, 29.89], [0.52, 13.01, 29.9], [3.39, 7.15, 28.01], [0.04, 9.23, 25.25], [-2.32, 5.6, 26.23], [0.25, 13.21, 25.73], [1.69, 7.83, 53.1], [0.16, 9.06, 52.68], [2.08, 5.16, 52.88], [3.26, 7.11, 50.95], [3.51, 7.33, 49.07], [2.25, 5.31, 49.07], [1.66, 7.83, 49.07], [0.09, 8.85, 47.2], [2.2, 5.31, 45.5], [3.45, 7.48, 45.49], [1.71, 8.02, 45.07], [3.29, 7.15, 43.5], [1.87, 8.35, 43.08], [0.63, 6.17, 43.06], [1.67, 7.98, 41.36], [1.88, 8.26, 39.49], [0.65, 6.21, 39.49], [3.22, 7.01, 39.49], [1.67, 7.98, 37.62], [0.62, 6.18, 35.92], [1.86, 8.35, 35.9], [3.29, 7.15, 35.49], [1.71, 8.02, 33.92], [0.28, 9.22, 33.5], [2.21, 5.3, 33.48], [3.25, 7.11, 31.78], [3.42, 7.33, 29.98], [2.25, 5.33, 29.93], [1.59, 7.71, 29.88], [0.28, 8.74, 27.95], [1.7, 3.79, 25.31], [3.25, 7.37, 26.37], [1.59, 7.2, 26.1], [-0.42, 4.34, 53.1], [-1.95, 5.57, 52.68], [-0.03, 1.68, 52.88], [1.15, 3.62, 50.95], [1.4, 3.85, 49.07], [0.14, 1.83, 49.07], [-0.45, 4.35, 49.07], [-2.02, 5.37, 47.2], [0.1, 1.83, 45.5], [1.34, 4.0, 45.49], [-0.4, 4.54, 45.07], [1.18, 3.67, 43.5], [-0.24, 4.87, 43.08], [-1.48, 2.69, 43.06], [-0.43, 4.5, 41.36], [-0.23, 4.78, 39.49], [-1.46, 2.73, 39.49], [1.12, 3.52, 39.49], [-0.43, 4.5, 37.62], [-1.48, 2.7, 35.92], [-0.24, 4.87, 35.9], [1.19, 3.67, 35.49], [-0.4, 4.54, 33.92], [-1.82, 5.74, 33.5], [0.1, 1.82, 33.48], [1.15, 3.63, 31.78], [1.37, 3.9, 29.92], [0.02, 1.84, 29.93], [-0.47, 4.45, 29.87], [-2.19, 5.31, 27.92], [-0.44, 2.02, 26.05], [1.13, 2.84, 26.52], [-2.14, 4.25, 25.33]], "relaxed_positions_A": [[3.69, 6.65, 8.7], [-0.15, 4.54, 7.38], [1.96, 3.82, 8.65], [-2.57, 8.11, 8.64], [-2.03, 7.03, 10.92], [2.1, 4.44, 11.17], [0.0, 3.48, 12.33], [0.0, 0.9, 12.33], [0.0, 6.97, 14.76], [0.0, 11.35, 14.76], [2.11, 3.48, 15.98], [-2.11, 7.86, 15.98], [-2.11, 6.97, 18.41], [2.11, 4.38, 18.41], [-0.01, 3.58, 19.77], [-0.0, 0.96, 19.5], [-0.01, 6.95, 22.05], [0.08, 11.4, 22.14], [-1.17, 10.22, 24.05], [-2.13, 7.98, 22.96], [-0.53, 6.65, 8.7], [-0.15, 11.5, 7.38], [-2.25, 3.82, 8.65], [1.64, 8.11, 8.64], [2.18, 7.03, 10.92], [-2.11, 4.44, 11.17], [0.0, 10.45, 12.33], [0.0, 7.86, 12.33], [0.0, 0.0, 14.76], [0.0, 4.38, 14.76], [-2.11, 3.48, 15.98], [2.11, 7.86, 15.98], [2.11, 6.97, 18.41], [-2.11, 4.38, 18.41], [-0.0, 10.48, 19.72], [0.0, 7.89, 19.55], [-0.03, 0.04, 21.94], [0.08, 4.41, 22.17], [-1.96, 3.57, 23.57], [2.13, 8.0, 22.99], [-1.47, 9.58, 53.09], [1.22, 3.84, 52.67], [-1.08, 6.91, 52.87], [0.1, 8.86, 50.94], [0.35, 9.08, 49.06], [-0.91, 7.06, 49.06], [-1.5, 9.58, 49.06], [1.15, 3.64, 47.19], [-0.95, 7.06, 45.49], [0.29, 9.23, 45.48], [-1.44, 9.77, 45.06], [0.14, 8.9, 43.49], [-1.29, 10.1, 43.07], [-2.53, 7.93, 43.05], [-1.48, 9.73, 41.35], [-1.28, 10.01, 39.48], [-2.5, 7.96, 39.48], [0.07, 8.76, 39.48], [-1.48, 9.73, 37.61], [-2.53, 7.93, 35.91], [-1.29, 10.1, 35.89], [0.14, 8.9, 35.48], [-1.45, 9.77, 33.91], [1.34, 4.01, 33.49], [-0.95, 7.06, 33.47], [0.1, 8.86, 31.77], [0.28, 9.07, 29.9], [-1.02, 7.04, 29.81], [-1.51, 9.63, 29.76], [0.99, 3.72, 27.99], [-0.94, 6.54, 25.8], [-0.11, 8.07, 26.41], [-1.99, 8.56, 26.82], [-3.58, 6.1, 53.09], [3.33, 7.33, 52.67], [1.03, 10.4, 52.87], [-2.01, 5.38, 50.94], [-1.76, 5.6, 49.06], [1.2, 10.54, 49.06], [-3.61, 6.1, 49.06], [3.26, 7.12, 47.19], [1.15, 10.54, 45.49], [-1.82, 5.75, 45.48], [-3.55, 6.29, 45.06], [-1.97, 5.42, 43.49], [-3.4, 6.62, 43.07], [-0.42, 11.41, 43.05], [-3.59, 6.25, 41.35], [-3.39, 6.53, 39.48], [-0.4, 11.44, 39.48], [-2.04, 5.28, 39.48], [-3.59, 6.25, 37.61], [-0.43, 11.41, 35.91], [-3.4, 6.62, 35.89], [-1.97, 5.42, 35.48], [-3.55, 6.29, 33.91], [3.45, 7.49, 33.49], [1.16, 10.54, 33.47], [-2.01, 5.38, 31.77], [-1.87, 5.57, 29.9], [1.13, 10.53, 29.89], [0.53, 13.03, 29.9], [3.42, 7.2, 28.0], [0.01, 9.2, 25.25], [-2.33, 5.59, 26.23], [0.24, 13.18, 25.73], [1.69, 7.84, 53.09], [0.16, 9.07, 52.67], [2.08, 5.17, 52.87], [3.26, 7.12, 50.94], [3.51, 7.34, 49.06], [2.25, 5.32, 49.06], [1.66, 7.84, 49.06], [0.1, 8.86, 47.19], [2.21, 5.32, 45.49], [3.45, 7.49, 45.48], [1.72, 8.03, 45.06], [3.3, 7.16, 43.49], [1.87, 8.36, 43.07], [0.63, 6.18, 43.05], [1.68, 7.99, 41.35], [1.88, 8.27, 39.48], [0.66, 6.22, 39.48], [3.23, 7.02, 39.48], [1.68, 7.99, 37.61], [0.63, 6.19, 35.91], [1.87, 8.36, 35.89], [3.3, 7.16, 35.48], [1.72, 8.03, 33.91], [0.29, 9.23, 33.49], [2.21, 5.31, 33.47], [3.26, 7.12, 31.77], [3.46, 7.37, 29.98], [2.17, 5.34, 29.88], [1.67, 7.84, 29.89], [0.29, 8.74, 27.95], [1.74, 3.77, 25.33], [3.26, 7.36, 26.36], [1.59, 7.18, 26.09], [-0.42, 4.35, 53.09], [-1.94, 5.58, 52.67], [-0.02, 1.69, 52.87], [1.16, 3.63, 50.94], [1.41, 3.86, 49.06], [0.14, 1.84, 49.06], [-0.45, 4.36, 49.06], [-2.01, 5.38, 47.19], [0.1, 1.84, 45.49], [1.34, 4.01, 45.48], [-0.39, 4.55, 45.06], [1.19, 3.68, 43.49], [-0.24, 4.88, 43.07], [-1.48, 2.7, 43.05], [-0.43, 4.51, 41.35], [-0.22, 4.79, 39.48], [-1.45, 2.74, 39.48], [1.12, 3.53, 39.48], [-0.43, 4.51, 37.61], [-1.48, 2.71, 35.91], [-0.24, 4.88, 35.89], [1.19, 3.68, 35.48], [-0.39, 4.55, 33.91], [-1.82, 5.75, 33.49], [0.1, 1.83, 33.47], [1.15, 3.64, 31.77], [1.33, 3.88, 29.91], [0.13, 1.85, 29.95], [-0.52, 4.37, 29.87], [-2.2, 5.3, 27.92], [-0.43, 2.0, 25.98], [1.13, 2.81, 26.53], [-2.14, 4.22, 25.34]], "largest_force_eV_per_A": 0.04}, "notes_on_the_results": {"warnings": ["In the slab of V₂MoO₈, the elements' potentials have shifted from the bulk's by amounts that differ by 0.27 eV, and their mean places its edges.", "Alone, the slab of V₂MoO₈ has states deep in its gap, as a face that isn't fully reconstructed does. Its bare levels, the dipole and the work may therefore be far from a real surface's, and so may the line-up where the crystals hardly bond.", "In r²SCAN's narrower gaps the two crystals' bands overlap, so charge that passes between them may make the offsets too small.", "The joined cell has rearranged, moving an atom of Cu in CuI by 1.2 Å and an atom of O in V₂MoO₈ by 2.1 Å, and another search could end elsewhere.", "The crystals have begun to react or mix, and the values include that. These atoms have lost at least half of their shortest bonds to their own crystal, and are bonded to the other: 1 O of V₂MoO₈ (from V to Cu).", "Alone, the slab of CuI has rearranged, moving an atom of Cu by 1.4 Å. Its bare levels are that slab's, and the work is measured against it.", "Alone, the slab of V₂MoO₈ has rearranged, moving an atom of O by 2.1 Å. Its bare levels are that slab's, and the work is measured against it."]}, "run_times": ["structure search with the learned potential PET-MAD and D3 (172 atoms): 654 s on 16 vCPUs (AMD EPYC).", "r²SCAN+rVV10 potentials and edges of a bulk crystal in our DFT code, 2 runs (4 to 11 atoms): 6 to 14 s each on 16 vCPUs (AMD EPYC, Intel Xeon).", "HSE06 band edges of a bulk crystal in our DFT code, 2 runs (4 to 11 atoms): 8 to 19 s each on 16 vCPUs (AMD EPYC, Intel Xeon).", "r²SCAN+rVV10 relaxation of a slab in our DFT code, 3 runs (40 to 172 atoms): 68 to 1,065 s each on 16 vCPUs (Intel Xeon).", "r²SCAN+rVV10 single point of a slab in our DFT code, 3 runs (40 to 172 atoms): 54 to 424 s each on 16 vCPUs (AMD EPYC, Intel Xeon)."]}